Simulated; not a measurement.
{"property": "how strain changes a point defect's energies", "host": "α-quartz", "formula": "SiO2", "defect": "C on a site of O paired with C on a site of O", "symbol": "C_O–C_O", "method": "Plane-wave PAW DFT, in a supercell of 144 sites with one k-point away from Γ, Gaussian smearing of 0.01 eV and no symmetry, at 0 K and without vibrations, dispersion or spin–orbit coupling. Each charge starts from its own lowest site, structure and spin, which a search of many sites, rebonded shapes and random moves had found in r²SCAN and HSE06, without strain and with an older build. HSE06 relaxed the atoms to 0.005 eV/Å without strain, and to 0.01 at each strain of the series. DD-r²SCAN and r²SCAN each moved the atoms again, without strain. Each method has its own lattice and elastic constants, and its cutoff's middle is 510 eV in HSE06, 570 eV in DD-r²SCAN and 570 eV in r²SCAN. DD-r²SCAN is a dielectric-dependent global hybrid on r²SCAN, whose 41.7% of exact exchange is the inverse of r²SCAN's optical permittivity. G₀W₀ gives only the slope of the host's gap, on r²SCAN's orbitals and lattice and among 4×4×2 k-points, and warned that its gap or screening isn't converged. Each relaxed cell was searched for lower electronic states, with an open shell's net spin held. A strained one starts from the unstrained structure and magnetic order, so another form may come lower under strain. Dipoles come from the stress less the perfect supercell's, averaged over the defect's own symmetry. Charged formation energies have Kumagai and Oba's correction, with r²SCAN's static permittivity and its slope in the strain. Their dipoles take the band edge's own slope, in place of the program's estimated offset.", "known_error": "Against measurements, and as a share of their mean size, HSE06 missed the volumes of 12 dopants in Si, Ge, GaAs and diamond by 20% on average, the pressure shifts of 16 levels in Si, Ge, GaAs and InP by 19%, and the traceless dipoles of 6 defects in Si and diamond by 26%, with every clear sign right. Most of those levels' shifts are largely the band's own. No other host was checked, and so no oxide or nitride.", "definitions": "Strain and stress are positive in tension. The conventional cell's a lies along x and its b in the plane of x and y, and tensors are listed as xx, yy, zz, yz, xz and xy. The elastic dipole is minus the formation energy's slope in the strain, with the atoms' chemical potentials fixed. The relaxation volume is that energy's slope in the pressure, where 1 Å³ is 6.24 meV/GPa. It's the crystal's change of volume at a fixed number of sites. An atom's listed neighbours are only its nearest, and may leave out bonds that are over about a tenth longer. A charged defect's values depend on where its electrons go, and have the Fermi level tied to the valence band's top unless they name the conduction band. Where a strain splits either edge, dipoles and slopes take its mean, while the series takes the highest valence state and the lowest conduction one. Under biaxial strain the crystal is a film on the named plane with a free face, and under uniaxial stress a bar along the named direction with free sides, both by linear elasticity. Slopes are for the printed orientation under each equivalent plane or direction. The series takes at each sign the one that lowers the energy most, as if the defect could turn. Each charge is oriented and turned by itself, so the difference of two charges' printed slopes needn't be a level's. The values hold only for the printed form and its copies under the host's symmetry. Any form on an unlike site or along an unlike bond wasn't strained, though it can lie close in energy and have slopes of the other sign.", "notes": ["In this host relaxation volumes, and the slopes that follow from them, can depend on the supercell's size. In r²SCAN a larger supercell changed 5 of 14 tested states' relaxation volumes in this host by 12 to 26%.", "In HSE06's lowest form at the charge 0, each C also has 2 Si at 1.87 to 1.91 Å.", "A charged state's volume from the pressure series' energies is rough in this host. A level that involves a strongly relaxed state can depend on the cell. ", "By the search it can also take the charge -4, -2 and +2, at which it wasn't strained.", "All the methods share a supercell and k-point that needn't have the host's symmetry. Where an unpaired electron has nearly equal orbitals to choose from, that can pick one or turn the dipole.", "In HSE06 even the far atoms around the charge 0 moved by a mean 0.12 Å, so its dipole probably depends on the supercell.", "In HSE06 even the far atoms around the charge -1 moved by a mean 0.11 Å, so its dipole probably depends on the supercell."], "host_crystal": {"space_group": "P3_221", "a_b_c_Å": {"HSE06": [4.982, 4.982, 5.467], "DD-r²SCAN": [4.904, 4.904, 5.392], "r²SCAN": [4.919, 4.919, 5.416]}, "volume_per_atom_Å3": {"HSE06": 13.06, "DD-r²SCAN": 12.48, "r²SCAN": 12.61}, "bulk_modulus_GPa": {"HSE06": 32, "DD-r²SCAN": 36, "r²SCAN": 38}, "elastic_constants_in_HSE06_GPa": {"C11": 87, "C12": -3, "C13": 7, "C14": 20, "C24": -20, "C33": 94, "C44": 55, "C56": 20, "C66": 45}, "band_gap_eV": {"HSE06": 7.7, "DD-r²SCAN": 10.63, "r²SCAN": 6.61}, "gap_under_pressure_meV_per_GPa": {"HSE06": 105.0, "DD-r²SCAN": 129.0, "r²SCAN": 93.1, "G₀W₀": 77.2}, "dipole_to_add_per_unit_charge_for_the_conduction_band_in_HSE06_eV": [3.5, 3.5, 3.0, 0.0, 0.0, 0.0]}, "states": [{"charge": 0, "net_spin_μB": 0, "structure_in_HSE06": {"point_group_within_0.1_Å": "1", "in_words": "One C lies between the sites, with 1 C at 1.38 Å. A second has the same distances. A site of O, which in the perfect crystal has 2 neighbours at a mean 1.61 Å, is empty, with 2 Si at 1.83 to 1.88 Å from its middle. A site of O, which in the perfect crystal has 2 neighbours at a mean 1.61 Å, is empty, with 1 Si at 1.40 Å and 1 Si at 1.88 Å from its middle. The host's other largest moves are O by 0.70 Å, O by 0.52 Å, O by 0.47 Å and O by 0.43 Å.", "nearest_atoms_Å": ["C 0.39 0.13 -0.26", "C -0.75 -0.28 0.41", "Si -2.60 -0.45 -0.06", "Si 0.27 1.32 -1.72", "Si 1.88 -0.91 0.30", "Si -0.23 -1.06 2.02", "O 1.59 1.97 -2.46", "O -3.65 -0.77 1.16", "O 1.25 -1.63 1.62", "O -0.55 0.51 -2.85"]}, "Bader_charges_and_volumes_in_HSE06": "C -1.41 e and 17.7 Å³; C -1.43 e and 16.9 Å³; the perfect host's O -1.68 e and 18.2 Å³; the perfect host's Si +3.35 e and 2.7 Å³", "elastic_dipole_eV": {"HSE06": [-9.9, -0.8, -2.1, 2.3, 2.9, -3.4], "DD-r²SCAN": [-8.4, 0.4, -0.6, 2.1, 3.2, -2.9], "r²SCAN": [-7.4, 0.8, 0.1, 1.9, 3.3, -2.6]}, "relaxation_volume_Å3": {"HSE06": -22.2, "DD-r²SCAN": -13.5, "r²SCAN": -10.1}, "slopes_of_the_formation_energy": {"meV_per_%_of_biaxial_strain": {"(0 0 1)": {"HSE06": 104, "DD-r²SCAN": 79, "r²SCAN": 67}}, "meV_per_%_of_strain_under_uniaxial_stress": {"[1 0 0]": {"HSE06": 106, "DD-r²SCAN": 92, "r²SCAN": 82}, "[1 1 0]": {"HSE06": 61, "DD-r²SCAN": 45, "r²SCAN": 37}, "[0 1 0]": {"HSE06": -19, "DD-r²SCAN": -35, "r²SCAN": -36}}}}, {"charge": -1, "net_spin_μB": 1, "structure_in_HSE06": {"point_group_within_0.04_Å": "1", "in_words": "One C lies between the sites, with 1 C at 1.49 Å and 2 Si at 1.81 to 1.83 Å. One C lies between the sites, with 1 C at 1.49 Å and 2 Si at 1.80 to 1.82 Å. A site of O, which in the perfect crystal has 2 neighbours at a mean 1.61 Å, is empty, with 2 Si at 1.79 to 1.82 Å from its middle. A site of O, which in the perfect crystal has 2 neighbours at a mean 1.61 Å, is empty, with 1 Si at 1.35 Å and 1 Si at 1.81 Å from its middle. The host's other largest moves are O by 0.66 Å, O by 0.56 Å, O by 0.44 Å and O by 0.43 Å. The largest moments, in μB, are 0.32 on C and 0.30 on C.", "nearest_atoms_Å": ["C 0.44 0.16 -0.27", "C -0.81 -0.27 0.43", "Si -2.55 -0.49 -0.04", "Si 0.29 1.29 -1.68", "Si -0.26 -1.01 1.98", "Si 1.84 -0.89 0.26", "O 1.60 1.96 -2.47", "O -3.65 -0.84 1.16", "O 1.23 -1.61 1.61", "O -0.54 0.55 -2.88"]}, "Bader_charges_and_volumes_in_HSE06": "C -1.77 e and 19.4 Å³; C -1.78 e and 18.4 Å³", "elastic_dipole_eV": {"HSE06": [-8.2, 0.6, -1.5, 2.8, 2.5, -3.5], "DD-r²SCAN": [-6.3, 2.1, 0.1, 2.4, 2.7, -3.1], "r²SCAN": [-5.6, 2.4, 0.6, 2.2, 2.9, -2.8]}, "relaxation_volume_Å3": {"HSE06": -15.6, "DD-r²SCAN": -6.7, "r²SCAN": -4.2}, "relaxation_volume_with_the_Fermi_level_at_the_conduction_band_Å3": {"HSE06": -32.4, "DD-r²SCAN": -27.3, "r²SCAN": -19.2}, "slopes_of_the_formation_energy": {"meV_per_%_of_biaxial_strain": {"(0 0 1)": {"HSE06": 73, "DD-r²SCAN": 43, "r²SCAN": 33}}, "meV_per_%_of_strain_under_uniaxial_stress": {"[1 0 0]": {"HSE06": 91, "DD-r²SCAN": 77, "r²SCAN": 68}, "[1 1 0]": {"HSE06": 47, "DD-r²SCAN": 30, "r²SCAN": 24}, "[0 1 0]": {"HSE06": -33, "DD-r²SCAN": -51, "r²SCAN": -50}}}}], "levels": [{"transition": "(0/-1)", "above_the_valence_band_eV": {"HSE06": 5.86, "DD-r²SCAN": 7.61, "r²SCAN": 5.0}, "growth_of_its_distance_from_the_valence_band_meV_per_GPa": {"HSE06": 41, "DD-r²SCAN": 43, "r²SCAN": 36}, "growth_of_its_distance_from_the_conduction_band_meV_per_GPa": {"HSE06": 64, "DD-r²SCAN": 86, "r²SCAN": 57}}], "agreement_of_the_methods": "Each of the defect's volumes and slopes has 3 methods. Of the 13 that aren't close to zero, they agree on every sign, and their range is a median 40% of the largest size. They agree on the order of the charges' volumes.", "series_in_HSE06": {"hydrostatic_pressure": {"volume_change_%": [-1.5, 0.0, 1.5], "pressure_GPa": [0.52, 0.0, -0.45], "band_gap_eV": [7.754, 7.702, 7.649], "charge_0": {"change_in_formation_energy_meV": [-60, 0, 75], "mean_distance_from_C_to_its_1_nearest_C_Å": [1.381, 1.382, 1.384]}, "charge_-1": {"change_in_formation_energy_meV": [-38, 0, 51], "mean_distance_from_C_to_its_1_nearest_C_Å": [1.489, 1.492, 1.496]}, "(0/-1)_above_the_valence_band_eV": [5.885, 5.864, 5.84]}, "biaxial_strain_on_(0 0 1)": {"strain_%": [-2.0, -1.0, 0.0, 1.0, 2.0], "stress_GPa": [-1.82, -0.88, 0.0, 0.78, 1.53], "volume_change_per_unit_strain": 1.85, "band_gap_eV": [7.834, 7.768, 7.702, 7.633, 7.55], "rise_of_the_valence_top_beyond_its_mean_slope_meV": [-1, -1, 0, 4, 21], "charge_0": {"change_in_formation_energy_meV": [-180, -96, 0, 116, 281], "mean_distance_from_C_to_its_1_nearest_C_Å": [1.378, 1.38, 1.382, 1.385, 1.388]}, "charge_-1": {"change_in_formation_energy_meV": [-112, -63, 0, 82, 203], "mean_distance_from_C_to_its_1_nearest_C_Å": [1.484, 1.488, 1.492, 1.497, 1.503]}, "(0/-1)_above_the_valence_band_eV": [5.932, 5.897, 5.864, 5.829, 5.786]}, "uniaxial_stress_along_[1 0 0]_unless_another_is_named": {"strain_%": [-1.0, 0.0, 1.0], "stress_GPa": [-0.8, 0.0, 0.8], "volume_change_per_unit_strain": 0.89, "band_gap_eV": [7.733, 7.702, 7.657], "rise_of_the_valence_top_beyond_its_mean_slope_meV": [0, 0, 13], "charge_0": {"direction": ["[1 0 0]", null, "[0 1 0]"], "change_in_formation_energy_meV": [-99, 0, -16], "mean_distance_from_C_to_its_1_nearest_C_Å": [1.381, 1.382, 1.383]}, "charge_-1": {"direction": ["[1 0 0]", null, "[0 1 0]"], "change_in_formation_energy_meV": [-82, 0, -44], "mean_distance_from_C_to_its_1_nearest_C_Å": [1.489, 1.492, 1.494]}, "(0/-1)_above_the_valence_band_eV": [5.881, 5.864, 5.836]}}, "run_times": ["HSE06 relaxation and search for lower states of the perfect supercell, in the DFT code (144 atoms): 24 s on one H200.", "HSE06 relaxation and search for lower states, in the DFT code, 2 runs (144 atoms): 25 to 27 s each on one H100.", "HSE06 relaxations and searches for lower states under strain of the perfect supercell, in the DFT code (144 atoms): 37 s on one H100.", "HSE06 relaxations and searches for lower states under strain of the perfect supercell, in the DFT code, 3 runs (144 atoms): 38 to 68 s each on one H200.", "HSE06 relaxations and searches for lower states under strain, in the DFT code, 2 runs (144 atoms): 161 to 176 s each on one H100.", "DD-r²SCAN relaxation and search for lower states of the perfect supercell, in the DFT code (144 atoms): 47 s on one H200.", "DD-r²SCAN relaxation and search for lower states, in the DFT code, 2 runs (144 atoms): 39 to 43 s each on one H100.", "r²SCAN relaxation and search for lower states of the perfect supercell, in the DFT code (144 atoms): 97 s on 8 vCPUs (AMD EPYC).", "r²SCAN relaxation and search for lower states, in the DFT code, 2 runs (144 atoms): 117 to 862 s each on 8 vCPUs (AMD EPYC, Intel Xeon)."]}